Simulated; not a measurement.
{"film": "amorphous In–Sn–Zn oxide (In:Sn:Zn = 1:1:1)", "defect": "an oxygen vacancy", "series": "Oxygen vacancies in amorphous In–Sn–Zn oxide (In:Sn:Zn = 1:1:1), from site to site", "method": "Plane-wave PAW DFT in our DFT code, at the one k-point (¼, ¼, ¼) and at the film's own fixed lattice. r²SCAN found the structures, with the middle of a smooth cutoff at 330 eV in the searches and then at 540 eV. HSE06, DD-PBE0 and HISS are single points at those structures, at 510 eV. DD-PBE0 has 1/ε∞ = 0.256 of exact exchange, by the film's calculated ε∞, and HISS is a double range-separated hybrid. An even number of electrons was relaxed without spin, and then tested for a lower magnetic state in r²SCAN, but in the hybrids only at saddles with a narrow gap. \"HSE06, relaxed\" is no single point, but has each structure converged again in HSE06. At each charge DFT relaxed starting structures about the site, and for a full shell that stayed there a learned potential proposed more. The lowest form at the site was taken, which needn't be the lowest in the cell. Where hops were searched, it then settled, step by step, into any lower minimum that it reaches with its electrons kept, either over less than 0.2 eV or, if that minimum is no hop away, by a way no higher than its lowest hop. Values are for the settled form unless they say otherwise. A vacancy lies at that O site of the perfect film which is left over when all O are matched to those by the least movement, so it can move while trapped electrons stay on some of the same metals. An ionised one often settles at another site, and its main level then includes that move. Annealing, which wasn't done, would let an ionised one find lower sites and the glass close up further about it, and so raise its levels. Where no other start held two electrons, some moved metals or an O by 1 to 3 Å to make room for them, and how fast such a form arises is unknown. A hop moves an O or H by over 1.5 Å to another site, or changes what an H is bonded to. It keeps any trapped electrons at every minimum and saddle on its way, and in r²SCAN has a barrier back of at least 0.15 eV. Its barrier is r²SCAN's highest saddle over the start, with no zero-point energy or correction for images. Where it has several, those within 0.1 eV of that one were tested too, and some lower ones, as where its prefactor is large. Its rate adds the waiting time over any of them that lengthens the wait by a quarter or more in some method. An untested one may still be the slowest. A rate is along that one way, and counts no time in any minimum but the start. A hop's end may fall further. A single hop may be undone, so these aren't the activation energies of diffusion. Climbing-image nudged elastic bands (NEBs) ran towards the likeliest neighbouring minima. A saddle was sought at each hump, and any that converged was relaxed down both sides, until saddles, or NEBs with no hump, joined the two ends, or a few rounds had run. The lowest hops found are given, with each sort of end in turn. Rates are from harmonic transition-state theory with quantum modes and no thermal expansion, times Skodje and Truhlar's tunnelling factor for a parabolic barrier. A prefactor is one saddle's rate divided by exp(−barrier/kT), so it includes the zero-point energy, which the barrier leaves out. Every method's rate has r²SCAN's prefactor, in which any other mode within 15 cm⁻¹ of zero counts as 15. The modes are the whole cell's, at the lower cutoff. Structures and charges are r²SCAN's. A metal counts as bonded to O and to H within 2.65 and 2.45 Å for In, 2.6 and 2.35 Å for Sn and 2.5 and 2.25 Å for Zn. A bond to O is broken or made if it passes that by 0.15 Å on both sides. Coordinates are in Å from the O, the vacant site, the H or the middle of two H.", "film's_making": "The film is modelled by 6 cubic and periodic cells of 150 atoms, with no surface and no hydrogen of their own. They're fully oxidised (In at +3, Sn at +4, Zn at +2), so no cation dopes them, and they have no carriers. A learned potential cooled each from a melt, at 30 K/ps from 1,900 to 700 K, at no pressure. Its cations began mixed at random, and cells so small can't show whether they would separate. 1 more of this film's cells was dropped for beginning to crystallise. r²SCAN relaxed the cells to zero pressure, though a cube keeps a shear stress, mostly of 1 to 2 GPa, and aged them: it put a vacancy (neutral, and +2) or a proton at each O, or a hydride beside each metal atom, relaxed, undid that and relaxed again, and kept forms that were over 0.04 eV lower with no O–O or metal–metal bond. A wider search can still find lower ones. A sputtered or ALD film isn't made so, and its structure may differ.", "known_errors": "A random sample of defects was repeated, across some tens of amorphous oxides of In or Sn with various other cations. At the same structures, 55 r²SCAN barriers differed in VASP by 0.04 eV (root mean square; 5% of their mean). Against the RPA at the same structures, 227 barriers differed by 14% of their mean in r²SCAN, 8% in HSE06, 7% in DD-PBE0 and 18% in HISS (root mean squares). On average r²SCAN's were 7% lower, and HISS's 7% higher. The following tests are of the same methods in amorphous In–Ga–Zn oxides, and not in this film. At 34 sites r²SCAN's search was repeated with twice the effort and another seed. Of their 50 lowest barriers, 37 stayed within 0.05 eV. The rest moved by a median of 24%, and three several-fold, mostly as the defect began in another form. At the full cutoff and with opposite finite differences, 12 hops' r²SCAN prefactors moved by 0.08 of a decade (root mean square; 20%), but the harmonic approximation itself wasn't tested. Converged again in cells eight times as large, in r²SCAN at the lower cutoff, 61 barriers moved by 0.10 eV (root mean square; 12% of their mean), and most where the defect rearranges the film widely. Nine more had saddles whose filled level lay over r²SCAN's conduction edge or within 0.3 eV of it, and at least four of those ionised. Even with their electrons kept at the defect, the nine fell by 25% on average (17% in HSE06 at those structures), and two by over 75%. ", "lab_check": "Nothing that this method gives for defects in this film has been checked against measurements. Against six measured amorphous oxides with Sn or Mg, HSE06's gaps were on average 31% too narrow, and HISS's and DD-PBE0's 12 and 15% off (root mean squares). What follows is of the same method in oxides of In, Ga and Zn alone. We found no measured barrier or rate that is known to be this defect's, so these values are unchecked. Models of films' anneals and transistors' drift that were built on like calculations have missed their tests against measurements.", "cell": {"atoms": "In20 Sn20 Zn20 O90", "side_Å": 12.4, "film's_density_g/cm³": 6.49}, "site": "cell 2, site 137 (In2SnZn), an O that was chosen at random, apart from its cell's others", "charges": [{"charge": "+2", "start": {"vacant_O_site_in_the_perfect_film": {"its_metals_(and_how_many_O_each_has)": "Zn at 2.05 Å (5 O), Sn at 2.20 Å (6 O), In at 2.21 Å (5 O), In at 2.22 Å (6 O)", "Bader_charge_e": -1.29, "electron's_potential_energy_over_the_mean_at_O_eV": -0.31}}, "search": "12 relaxations at neighbouring places, 21 NEBs and 29 saddles", "hops": [{"hop": "the vacancy moves", "saddles_on_the_way": 2, "at_the_highest": "a rearrangement on the way", "film's_change": {"furthest_move": "O by 1.53 Å", "move_over_0.5_Å": "4 O", "bonds_broken": "2 In–O and 2 Sn–O", "bonds_made": "1 In–O, 2 Sn–O and 3 Zn–O"}, "saddle": {"its_unstable_mode_moves_most": "O", "moving_O's_metals": "Sn at 2.03 Å (6 O), In at 2.12 Å (5 O)", "atoms_within_3.5_Å_of_the_moving_O_xyz": "O 0.00 0.00 0.00; Sn 1.61 1.08 -0.61; In -2.00 -0.07 0.70; Sn 0.88 -0.27 2.65; O 2.49 0.03 1.48; O 0.97 2.89 -0.27; O 2.77 -0.47 -1.26; In -0.96 -1.60 -2.52; O -2.02 1.78 1.64; O -1.12 -0.42 2.99; O -2.47 -1.95 1.36; O 0.72 -2.30 2.45; O -1.44 -2.98 -0.94; O 1.49 1.45 -2.82", "imaginary_wavenumber_cm⁻¹": 134}, "end": {"metals_about_the_emptied_site": "InSn2"}, "end_over_the_start_eV": {"r²SCAN": -0.01, "HSE06": 0.0, "DD-PBE0": 0.0, "HISS": 0.06, "HSE06, relaxed": 0.02}, "barrier_eV": {"r²SCAN": 0.38, "HSE06": 0.37, "DD-PBE0": 0.38, "HISS": 0.42, "HSE06, relaxed": 0.4}, "barrier's_range_across_methods": {"eV": 0.04, "percent_of_their_mean": 11}, "zero-point_change_eV": -0.02, "other_saddles_that_slow_it": [{"over_r²SCAN's_highest_eV": {"r²SCAN": -0.03, "HSE06": -0.04, "DD-PBE0": -0.04, "HISS": -0.08}, "imaginary_wavenumber_cm⁻¹": 110, "zero-point_change_eV": 0.0, "prefactor_THz": {"100 °C": 2.7, "250 °C": 2.8, "400 °C": 2.8}}], "rates": {"100 °C": {"prefactor_THz": 3.1, "log10_of_the_rate_per_second": {"r²SCAN": 7.2, "HSE06": 7.3, "DD-PBE0": 7.3, "HISS": 6.8, "HSE06, relaxed": 7.0}, "range_in_decades": 0.5}, "250 °C": {"prefactor_THz": 3.0, "log10_of_the_rate_per_second": {"r²SCAN": 8.6, "HSE06": 8.7, "DD-PBE0": 8.7, "HISS": 8.4, "HSE06, relaxed": 8.5}, "range_in_decades": 0.3}, "400 °C": {"prefactor_THz": 2.9, "log10_of_the_rate_per_second": {"r²SCAN": 9.4, "HSE06": 9.5, "DD-PBE0": 9.4, "HISS": 9.2, "HSE06, relaxed": 9.3}, "range_in_decades": 0.2}}, "notes": ["Its rates count the other saddle given too, while the barrier and the prefactor beside them are those of r²SCAN's highest alone. A height over it is from single points at both saddles, as the search left them, with spin tested only at a narrow gap. Relaxed HSE06 takes HSE06's."]}, {"hop": "the vacancy moves", "saddles_on_the_way": 2, "at_the_highest": "a rearrangement on the way", "film's_change": {"furthest_move": "O by 3.23 Å", "move_over_0.5_Å": "6 O and 2 Zn", "bonds_broken": "4 In–O, 1 Sn–O and 3 Zn–O", "bonds_made": "3 In–O, 2 Sn–O and 6 Zn–O"}, "saddle": {"its_unstable_mode_moves_most": "O", "moving_O's_metals": "Sn at 1.96 Å (5 O), Zn at 2.24 Å (4 O), Zn at 2.27 Å (5 O), In at 2.59 Å (6 O)", "atoms_within_3.5_Å_of_the_moving_O_xyz": "O 0.00 0.00 0.00; Sn 1.43 -1.32 0.21; Zn -0.54 -0.51 -2.11; Zn -0.31 2.20 -0.44; O -1.32 1.86 1.14; In -0.02 0.89 2.43; O 1.52 -0.97 -2.01; O 0.11 -2.37 1.45; O 0.96 2.10 -1.87; O 3.22 -0.39 0.42; O -2.04 -0.51 2.54; Zn -3.01 0.97 1.43", "imaginary_wavenumber_cm⁻¹": 123}, "end": {"metals_about_the_emptied_site": "InSnZn"}, "end_over_the_start_eV": {"r²SCAN": -0.04, "HSE06": -0.03, "DD-PBE0": -0.02, "HISS": 0.04, "HSE06, relaxed": 0.0}, "barrier_eV": {"r²SCAN": 0.7, "HSE06": 0.73, "DD-PBE0": 0.74, "HISS": 0.88, "HSE06, relaxed": 0.75}, "barrier's_range_across_methods": {"eV": 0.18, "percent_of_their_mean": 24}, "zero-point_change_eV": -0.04, "rates": {"100 °C": {"prefactor_THz": 11.0, "log10_of_the_rate_per_second": {"r²SCAN": 3.6, "HSE06": 3.2, "DD-PBE0": 3.1, "HISS": 1.1, "HSE06, relaxed": 2.9}, "range_in_decades": 2.4}, "250 °C": {"prefactor_THz": 9.4, "log10_of_the_rate_per_second": {"r²SCAN": 6.2, "HSE06": 6.0, "DD-PBE0": 5.9, "HISS": 4.5, "HSE06, relaxed": 5.8}, "range_in_decades": 1.7}, "400 °C": {"prefactor_THz": 8.8, "log10_of_the_rate_per_second": {"r²SCAN": 7.7, "HSE06": 7.5, "DD-PBE0": 7.4, "HISS": 6.3, "HSE06, relaxed": 7.4}, "range_in_decades": 1.3}}}, {"hop": "the vacancy moves", "saddles_on_the_way": 3, "film's_change": {"furthest_move": "O by 3.04 Å", "move_over_0.5_Å": "4 O, 1 Zn and 1 Sn", "bonds_broken": "2 In–O, 3 Sn–O and 1 Zn–O", "bonds_made": "1 In–O, 2 Sn–O and 4 Zn–O"}, "saddle": {"its_unstable_mode_moves_most": "O", "moving_O's_metals": "In at 2.03 Å (5 O), Sn at 2.05 Å (6 O), Zn at 2.35 Å (4 O), Sn at 2.55 Å (6 O)", "atoms_within_3.5_Å_of_the_moving_O_xyz": "O 0.00 0.00 0.00; In -1.54 -1.25 -0.42; Sn 1.13 0.97 1.41; Zn -0.57 1.79 -1.42; O 1.40 1.79 -1.03; Sn 2.14 -0.14 -1.38; O -1.36 0.21 -2.15; O 2.45 -0.47 0.66; O -0.20 0.17 2.78; O 0.44 2.78 1.67; O 1.37 -0.14 -3.18", "imaginary_wavenumber_cm⁻¹": 114}, "end": {"metals_about_the_emptied_site": "InSn2"}, "end_over_the_start_eV": {"r²SCAN": -0.78, "HSE06": -0.75, "DD-PBE0": -0.75, "HISS": -0.64, "HSE06, relaxed": -0.75}, "barrier_eV": {"r²SCAN": 0.8, "HSE06": 0.8, "DD-PBE0": 0.8, "HISS": 0.87, "HSE06, relaxed": 0.77}, "barrier's_range_across_methods": {"eV": 0.1, "percent_of_their_mean": 12}, "zero-point_change_eV": -0.02, "rates": {"100 °C": {"prefactor_THz": 3.5, "log10_of_the_rate_per_second": {"r²SCAN": 1.8, "HSE06": 1.8, "DD-PBE0": 1.7, "HISS": 0.8, "HSE06, relaxed": 2.1}, "range_in_decades": 1.3}, "250 °C": {"prefactor_THz": 3.3, "log10_of_the_rate_per_second": {"r²SCAN": 4.8, "HSE06": 4.9, "DD-PBE0": 4.8, "HISS": 4.2, "HSE06, relaxed": 5.1}, "range_in_decades": 0.9}, "400 °C": {"prefactor_THz": 3.2, "log10_of_the_rate_per_second": {"r²SCAN": 6.5, "HSE06": 6.5, "DD-PBE0": 6.5, "HISS": 6.0, "HSE06, relaxed": 6.7}, "range_in_decades": 0.7}}}]}, {"charge": "0", "start": {"vacant_O_site_in_the_perfect_film": {"its_metals_(and_how_many_O_each_has)": "Zn at 2.05 Å (5 O), Sn at 2.20 Å (6 O), In at 2.21 Å (5 O), In at 2.22 Å (6 O)", "Bader_charge_e": -1.29, "electron's_potential_energy_over_the_mean_at_O_eV": -0.31}, "trapped_electrons": {"of_the_highest_filled_level": "In with 4 O has 21% (and gains 0.63 e), In with 4 O has 15% (and gains 0.46 e)", "closest_of_those_metals": "In–In at 2.82 Å, against 3.40 in the perfect film"}}, "search": "13 relaxations at neighbouring places, 16 NEBs and 17 saddles", "ionising": "It can give electrons to the conduction band. In r²SCAN the lowest such way found has its top 0.29 eV over the start. That is only an upper bound, and has no rate, since the band lies well over its true edge at this k-point. That way is lower than any hop that was found at this charge, so in r²SCAN it would probably ionise first.", "hops": [{"hop": "the vacancy moves", "saddles_on_the_way": 3, "at_the_highest": "a rearrangement on the way", "film's_change": {"furthest_move": "O by 3.47 Å", "move_over_0.5_Å": "7 O, 2 Zn and 1 Sn", "bonds_broken": "2 In–O, 1 Sn–O and 3 Zn–O", "bonds_made": "5 In–O and 3 Zn–O"}, "saddle": {"its_unstable_mode_moves_most": "O", "moving_O's_metals": "Sn at 1.96 Å (5 O), Zn at 2.10 Å (5 O), Zn at 2.35 Å (4 O), In at 2.57 Å (6 O)", "atoms_within_3.5_Å_of_the_moving_O_xyz": "O 0.00 0.00 0.00; Sn 1.39 -1.37 0.12; Zn -0.35 2.03 -0.39; Zn -0.52 -0.59 -2.21; O -1.34 1.74 1.26; In 0.01 0.75 2.46; O 1.50 -1.10 -2.03; O 0.31 -2.20 1.66; O 0.98 2.03 -1.83; O 3.18 -0.49 0.42; O -2.05 -0.74 2.53; In -1.84 -2.51 1.27", "imaginary_wavenumber_cm⁻¹": 164}, "end": {"trapped_electrons": {"in_a_bond_or_lone_pair_whose_level_is_mixed_with_r²SCAN's_highest_valence_state,_or_lies_under_it": "Sn with 5 O (and gains 0.90 e), In with 4 O (and gains 0.24 e)", "closest_of_those_metals": "Sn–In at 2.99 Å, against 3.50 in the perfect film"}, "metals_about_the_emptied_site": "InSnZn"}, "end_over_the_start_eV": {"r²SCAN": -1.15, "HSE06": -1.22, "DD-PBE0": -1.22, "HISS": -1.31, "HSE06, relaxed": -1.21}, "barrier_eV": {"r²SCAN": 0.64, "HSE06": 0.71, "DD-PBE0": 0.72, "HISS": 0.86, "HSE06, relaxed": 0.7}, "barrier's_range_across_methods": {"eV": 0.22, "percent_of_their_mean": 30}, "zero-point_change_eV": -0.04, "rates": {"100 °C": {"prefactor_THz": 8.0, "log10_of_the_rate_per_second": {"r²SCAN": 4.3, "HSE06": 3.3, "DD-PBE0": 3.2, "HISS": 1.3, "HSE06, relaxed": 3.5}, "range_in_decades": 2.9}, "250 °C": {"prefactor_THz": 6.9, "log10_of_the_rate_per_second": {"r²SCAN": 6.7, "HSE06": 6.0, "DD-PBE0": 5.9, "HISS": 4.6, "HSE06, relaxed": 6.1}, "range_in_decades": 2.1}, "400 °C": {"prefactor_THz": 6.5, "log10_of_the_rate_per_second": {"r²SCAN": 8.0, "HSE06": 7.5, "DD-PBE0": 7.4, "HISS": 6.4, "HSE06, relaxed": 7.6}, "range_in_decades": 1.6}}}], "notes": ["The search went on past any minimum in which its electrons stayed on the same two metals, or in the same lone pair of a Sn, Sb or Ge, and counted that as its own site."]}], "note_on_the_runs": "A run of rough relaxations has up to four, with the time of all and the steps of the longest.", "run_times": ["rough r²SCAN relaxations of a search, in our DFT code, 7 runs (149 atoms): 48 to 1,394 s each on 4 vCPUs (AMD EPYC, Intel Xeon).", "rough r²SCAN bands, with their saddles and descents, in our DFT code, 37 runs (149 atoms): 251 to 3,578 s each on 4 vCPUs (AMD EPYC, Intel Xeon).", "r²SCAN saddle search and single point, in our DFT code, 4 runs (149 atoms): 146 to 383 s each on 8 vCPUs (AMD EPYC, Intel Xeon).", "single points in HSE06, DD-PBE0, HISS, with the search for lower states, in our DFT code, 7 runs (149 atoms): 591 to 1,084 s each on 16 vCPUs (AMD EPYC, Intel Xeon).", "HSE06 saddle search and single point, in our DFT code, 4 runs (149 atoms): 1,124 to 2,165 s each on 16 vCPUs (Intel Xeon).", "r²SCAN relaxation and single point, in our DFT code, 5 runs (149 atoms): 193 to 309 s each on 8 vCPUs (AMD EPYC, Intel Xeon).", "HSE06 relaxation and single point, in our DFT code, 4 runs (149 atoms): 384 to 568 s each on 16 vCPUs (AMD EPYC, Intel Xeon).", "the whole cell's rough r²SCAN force constants, by finite differences, in our DFT code, 7 runs (149 atoms): 128 to 168 s each on one H100.", "single points in HSE06, DD-PBE0, HISS, with the search for lower states, in our DFT code (149 atoms): 1,443 s on 32 vCPUs (AMD EPYC).", "single points in r²SCAN, HSE06, DD-PBE0, HISS, with the search for lower states, in our DFT code, 2 runs (149 atoms): 38 to 39 s each on one H100."]}